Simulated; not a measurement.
{"property": "binding of a point defect to a dislocation", "host": "Al", "host_structure": "fcc", "dislocation": "1/2⟨110⟩ edge dislocation", "burgers_vector": "1/2⟨110⟩, 2.84 Å long", "line": "⟨112⟩", "glide_plane": "{111}", "defect": "Pd in place of Al", "series": ["Substitutes for Al, and its vacancy, at the 1/2⟨110⟩ edge dislocation in Al, by defect", "Pd in place of Al at the dislocations of Al, by dislocation", "Substitutional Pd at the 1/2⟨110⟩ edge dislocation in fcc elements, by host"], "definition": "The defect's energy in the perfect crystal less that at its best place found at the core, each over the same cell without it, so that a positive value means attraction. The defect is defined by the atoms added and removed, and may take any shape.", "cell": "A periodic cell of 744 atoms, 9.8 Å long along the line, has two straight dislocations of opposite sign. Each lies 25 Å from the nearest other, and the cell was strained to cancel its mean normal stresses across the line, which leaves shear stresses of up to 0.4 GPa. Like dislocations repeat every 44 Å on a glide plane, which makes a split or spread core narrower than a lone one. One dislocation takes the defect.", "method": "Plane-wave PAW DFT in our DFT code, at 0 K, with no vibrations or spin–orbit coupling. Every run has a cutoff of 330 eV (the middle of its fade, and below the program's default for many elements) and Gaussian smearing of 0.25 eV. PBEsol relaxed the structures, at its own lattice. The values in r²SCAN and RPBE are single points on those, scaled to each one's own volume. Each supercell's energy follows our DFT code's search for lower electronic states, magnetic ones included. The reference is a perfect supercell of 288 atoms with the same length along the line. Forces are under 0.02 eV/Å, with the atoms over 11 Å across the line from the defect held, on a 1×1×2 k-mesh that is shifted by a quarter step. Half-shifted meshes of 2×2×7 and 3×3×7 in the two cells, run from the same moments with no new search, change PBEsol's binding by -0.04 eV, which is added to each method's value. They also decide between places within 0.08 eV.", "search": "At the core the learned potential PET-MAD made 45 relaxations, from unlike sites and from random leaps. DFT relaxed 6 structures: the lowest of those and some sites picked for their strain or bonding. The perfect crystal was searched likewise, with 1 in DFT.", "known_errors": "This kind of calculation narrowly missed its check against measurements. r²SCAN gave 9 of 13 bindings within a factor of 1.5 (median error 18%), while H in Al, N in Fe, O in Ta and Ag in Al were 36 to 70% too weak. Differences between like cases had 13 of 16 signs right, but a median error of 53%, where 50% was allowed. That covers only the hosts Al, Fe, Ni, Cu, Ag, Ta and W. In a test with embedded-atom potentials, this cell bound a vacancy 16% more strongly in Al and 26% more strongly in Cu than a cell over twice as wide. In 5 DFT repeats, a line at least half as long again changed the binding by 0.015 eV (3%) on average. In 11 random cases, a search twice as wide and from another seed changed none by over 0.03 eV (3%). On nine bindings in Al, Cu, Mo and W, eight of them in smaller cells, r²SCAN in VASP differed by 0.012 eV (2%) on average, and by at most 0.035 eV (9%). On 27 in Al, Nb and Ta it differed by 0.029 eV (4%) on average, and most for Fe, whose moments differed too: by 0.12 eV (14%) in Ta, and by 0.23 eV in Nb, where our DFT code found no binding. In 58 tests of r²SCAN, PBEsol and RPBE on small cells, these settings gave forces within 0.5% of those at 600 eV with the default cores.", "binding_energy_eV": {"PBEsol": 0.19, "r²SCAN": 0.18, "RPBE": 0.16}, "agreement": "All find attraction. They span 0.03 eV, or 17% of their mean size.", "by_place": {"about": "PBEsol's binding at each unlike place that it relaxed, on the relaxations' mesh, plus the finer meshes' change of the best place's binding. So the other rows can be 0.1 eV off.", "columns": ["x from the core's middle (Å)", "y", "the clean site's volume (% over the crystal's)", "nearest atoms", "binding (eV)"], "rows": [[-3.4, -1.1, -2.0, "11 Al at 2.62–2.87 Å", 0.19], [4.6, -1.1, -1.9, "11 Al at 2.63–2.85 Å", 0.17], [1.9, -1.2, -1.7, "11 Al at 2.61–3.00 Å", 0.15], [3.3, -3.5, -2.4, "12 Al at 2.69–2.97 Å", 0.04], [3.4, -12.7, 0.0, "12 Al at 2.78–2.83 Å", 0.01, "between the dislocations"], [-2.9, 1.5, 8.0, "10 Al at 2.61–3.20 Å", -0.15]]}, "structures_in_PBEsol": {"about": "Of the main states. Atoms are given in Å from the guest, with z along the line, and at the core y normal to {111}. The crystal's nearest neighbours are 2.84 Å apart. A Löwdin charge depends on its basis, and suits only a comparison of the two places.", "clean_core": {"atoms_unlike_the_crystal's_by_common_neighbour_analysis_in_4.92_ang_of_line": {"hcp": 7, "other": 8}}, "at_the_core": {"ang_from_the_core's_middle": 3.6, "side": "the extra half-plane's (compressed)", "clean_site's_Voronoi_volume_percent_over_the_crystal's": -2.0, "nearest_atoms": "11 Al at 2.62–2.87 Å", "ang_off_its_site": 0.12, "host_atoms_that_moved_over_0.3_bonds": 0, "Lowdin_charge_e": 0.5, "moment_added_to_the_cell_muB": 0.0, "atoms": ["Pd 0.00 0.00 0.00", "Al 2.62 0.16 -0.11", "Al -2.62 0.28 0.08", "Al 1.32 0.14 2.33", "Al -1.44 -2.16 -0.75", "Al 1.28 -2.25 -0.78", "Al -1.29 0.20 -2.37", "Al -0.62 2.42 1.08", "Al -0.07 -2.22 1.68", "Al -1.34 0.13 2.49", "Al 0.91 2.40 -1.24", "Al 1.34 0.06 -2.54", "Al -2.22 2.62 -1.44", "Al 2.60 2.51 1.30", "Al 2.66 -2.29 1.67", "Al -2.82 -2.12 1.73", "Al -0.08 -2.25 -3.25"]}, "in_the_perfect_crystal": {"nearest_atoms": "12 Al at 2.80 Å", "ang_off_its_site": 0.0, "host_atoms_that_moved_over_0.3_bonds": 0, "Lowdin_charge_e": 0.5, "moment_added_to_the_cell_muB": 0.0, "atoms": ["Pd 0.00 0.00 0.00", "Al 2.80 0.00 0.00", "Al -2.80 0.00 0.00", "Al 0.00 -2.28 1.62", "Al -1.40 -2.28 -0.81", "Al 1.40 -2.29 -0.81", "Al 1.40 0.00 2.43", "Al 0.00 2.29 -1.62", "Al 1.40 2.29 0.81", "Al -1.40 0.00 -2.43", "Al -1.40 2.29 0.81", "Al -1.40 0.00 2.43", "Al 1.39 0.00 -2.43", "Al 2.85 -2.32 1.64", "Al -2.85 2.33 -1.64", "Al -2.85 -2.32 1.65", "Al 2.85 2.33 -1.65", "Al 0.00 -2.32 -3.30", "Al 0.00 2.32 3.30"]}}, "run_times": ["PBEsol relaxation of the host alone in the dipole's cell, with a search for lower electronic states, in our DFT code (744 atoms): 41 s on one H100.", "a search of a defect's sites and shapes, with the learned potential PET-MAD, 2 runs (288 to 744 atoms): 159 to 436 s each on 16 vCPUs (Intel Xeon).", "PBEsol relaxation of the defect in the dipole's cell, with a search for lower electronic states, in our DFT code, 6 runs (744 atoms): 48 to 53 s each on one H100.", "PBEsol single point of the host alone in the dipole's cell, on a finer mesh, in our DFT code (744 atoms): 31 s on one H100.", "PBEsol single point of the defect in the dipole's cell, on a finer mesh, in our DFT code, 3 runs (744 atoms): 33 to 34 s each on one H100.", "r²SCAN single point of the defect in the dipole's cell, with a search for lower electronic states, in our DFT code (744 atoms): 60 s on one H100.", "r²SCAN single point of the host alone in the dipole's cell, with a search for lower electronic states, in our DFT code (744 atoms): 47 s on one H100.", "RPBE single point of the defect in the dipole's cell, with a search for lower electronic states, in our DFT code (744 atoms): 38 s on one H100.", "RPBE single point of the host alone in the dipole's cell, with a search for lower electronic states, in our DFT code (744 atoms): 30 s on one H200.", "PBEsol relaxation of the host alone in the perfect supercell, with a search for lower electronic states, in our DFT code (288 atoms): 209 s on 8 vCPUs (AMD EPYC).", "PBEsol relaxation of the defect in the perfect supercell, with a search for lower electronic states, in our DFT code (288 atoms): 560 s on 8 vCPUs (Intel Xeon).", "PBEsol single point of the host alone in the perfect supercell, on a finer mesh, in our DFT code (288 atoms): 161 s on 32 vCPUs (AMD EPYC).", "PBEsol single point of the defect in the perfect supercell, on a finer mesh, in our DFT code (288 atoms): 856 s on 32 vCPUs (Intel Xeon).", "r²SCAN single point of the defect in the perfect supercell, with a search for lower electronic states, in our DFT code (288 atoms): 2,559 s on 8 vCPUs (Intel Xeon).", "r²SCAN single point of the host alone in the perfect supercell, with a search for lower electronic states, in our DFT code (288 atoms): 309 s on 8 vCPUs (AMD EPYC).", "RPBE single point of the defect in the perfect supercell, with a search for lower electronic states, in our DFT code (288 atoms): 1,880 s on 8 vCPUs (Intel Xeon).", "RPBE single point of the host alone in the perfect supercell, with a search for lower electronic states, in our DFT code (288 atoms): 231 s on 8 vCPUs (AMD EPYC)."]}